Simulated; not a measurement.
{"formula": "Ba2Ag3P4", "space_group": "Ibam", "property": "plasma frequency and Fermi velocity", "method": {"name": "r²SCAN", "program": "The DFT code and BoltzTraP2 26.3.1", "known_error": "In our tests on 28 metals, its plasma frequencies missed the measured ones by 13% in the median and were mostly too high, most of all in the magnets Fe and FeSn, at 1.7 and 2.6 times the measured."}, "notes": ["BoltzTraP2 interpolated the bands from 613 irreducible k-points. The sums over the Fermi surface are at 300 K, without spin–orbit coupling. The plasma frequency is Drude's, unscreened. All electrons are taken to have one mean free path λ, which isn't calculated. Correlations that make electrons heavier are left out."], "values": {"plasma_frequency_eV": 2.97, "rms_fermi_velocity_1e5_m_per_s": 5.64, "resistivity_times_mean_free_path_1e-16_ohm_m2": 32.8, "lowest_plasma_frequency_eV": 2.61, "highest_plasma_frequency_eV": 3.38, "resistivity_times_mean_free_path_along_best_axis_1e-16_ohm_m2": 28.4, "resistivity_times_mean_free_path_along_worst_axis_1e-16_ohm_m2": 38.5}, "structure": {"cell": {"a": 9.874, "b": 12.988, "c": 6.45}, "sites": [["Ba", "8j", 0.2038, 0.3897, 0], ["Ag", "4a", 0, 0, 0.25], ["Ag", "8g", 0, 0.2251, 0.25], ["P", "8j", 0.1321, 0.6455, 0], ["P", "8j", 0.1487, 0.1219, 0]], "relaxed_in": "r²SCAN", "starting_structure": "a guess, made by putting other elements into another crystal's structure, and relaxing or resizing it with learned potentials"}, "ground_state": {"method": "r²SCAN", "program": "dft", "energy_above_hull_meV_per_atom": 27, "magnetic_order": "none"}, "notes_on_the_results": {"notes": ["The plasma frequency is 3.38 eV along a, 2.89 along c and 2.61 along b, with a root mean square of 2.97. On their own k-mesh, these sums have 0.24 states per eV and atom at the Fermi level.", "The resistivity times λ is 28.4 × 10⁻¹⁶ Ω m² along a, 33.0 along c and 38.5 along b, with a harmonic mean of 32.8."]}, "run_times": {"this_property": ["r²SCAN single point with band energies, 7 runs (18 atoms, 135 k-points): from 14 s (bands at 38 k-points) to 72 s (bands at 320 k-points) on 16 vCPUs (AMD EPYC), summing to 5.7 min.", "BoltzTraP2, band interpolation and Boltzmann transport, 4 runs (18 atoms, 4 bands): from 3 s (38 irreducible k-points) to 3 s (613 irreducible k-points) on 4 vCPUs (AMD EPYC), summing to 12 s.", "Together these used 92 vCPU-minutes."]}}